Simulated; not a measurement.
{"property": "nucleation of a metal on a surface: a small cluster, flat against heaped", "metal": "Au", "atoms": 3, "substrate": "bare MgO(100)", "series": ["Au clusters on bare MgO(100), by the number of atoms", "Clusters of 3 atoms on bare MgO(100), by the metal", "Clusters of 3 Au atoms, by the substrate"], "slab": "The slab was cut from the bulk crystal, with 3 planes, of which the lowest is held. Its back is bare and relaxed. Its cell has 96 atoms.", "method": "Plane-wave PAW DFT, with a dipole correction, a 2×2 k-mesh shifted off Γ and 0.03 eV of Gaussian smearing, from which the energies are extrapolated to none. r²SCAN+rVV10 (cutoff 570 eV) chose the structures. PBEsol (510 eV) and rev-vdW-DF2 (510 eV) relaxed those again wherever they give a value, with no wider search. All are on r²SCAN+rVV10's lattice. In the DFT code each final energy had a search for lower electronic states with collinear spins, which doesn't try every magnetic order. There is no spin–orbit, zero-point or thermal term, and no vibrations were calculated. The free atom is in each method's lowest state, which needn't be the real atom's.", "search": "The learned potentials PET-MAD-S v1.6.0 and PET-OMat-S v1.0.0 (with D3) and a third one relaxed 370 random, grown and altered starts, and any that split or came within 4.3 Å of its periodic image was dropped. r²SCAN+rVV10 at 450 eV on a 1×1 k-mesh shifted off Γ began to relax 15 of their low structures, and went on with 8, of which 4 had the full settings. A potential also chose some of the relaxations' steps, but every structure here ends on DFT's own forces (at most 0.06 eV/Å, or 0.08 in the other relaxed methods).", "definitions": "A cluster is heaped if an atom sits on top of others, or stands over 1.2 Å above one and clearly further from the slab, so an upright one counts. Any other is called flat, and can be tilted, puckered or even three-dimensional. Either may be a saddle. One under which a bond of the slab has parted counts apart, as reacted. Reactions, alloying and defects weren't searched for. But for their difference, the energies are of the lower of flat and heaped, and a positive binding is a gain.", "known_errors": "This method missed our own marks against measurements. In r²SCAN+rVV10, dimers' binding on metals had a median error of 47% (0.09 eV; always guessing the measured median gives 34%), too strong in 6 of 14, with the right sign in 10 of 11 changes over 0.1 eV. Lone atoms' binding, nearly all on metals, had a median error of 26% (0.53 eV; always guessing the measured median gives 15%), too strong in 21 of 26, with the right sign in 48 of 62 changes over 0.1 eV. Whether the flat cluster of six is the lower gave the observed wetting in 50 of 59 pairs, and wrongly said 'wets' in 9 and 'does not wet' in 0, while guessing that metals alone are wetted gets 50. No nitride, silica or passivated face was among these. A search of twice the effort from another seed, on 25 random pairs of this sort, ended over 0.1 eV lower for 8 of 129 structures and as much higher for 1 (by at most 1.2 eV, or 11% of that one's binding against free atoms). It found 6 forms that the first hadn't, and missed 3. With a denser mesh (and a metal one layer thicker) or a wider sheet, the binding per atom of 12 clusters of four against free atoms moved by at most 0.09 eV (2%). Heaped less flat moved by at most 0.11 eV (10% of its mean size), but for one case whose new search missed the lowest heap, by 2.0 eV.", "doubts": ["Some of these results are doubtful; see the notes after them."], "note": "Its flat form's atoms differ in height by 1.2 Å, so that form isn't a level layer.", "energies_eV": {"heaped less flat, for the whole cluster (positive if flat is lower)": {"r²SCAN+rVV10": -0.27, "PBEsol": -0.32, "rev-vdW-DF2": -0.22}, "binding per atom, against lone adatoms": {"r²SCAN+rVV10": 0.81, "PBEsol": 0.95, "rev-vdW-DF2": 0.84}, "binding of the last atom, against a lone adatom": {"r²SCAN+rVV10": 0.69, "PBEsol": 0.79, "rev-vdW-DF2": 0.62}, "energy per atom over the bulk metal": {"r²SCAN+rVV10": 1.66, "PBEsol": 1.61, "rev-vdW-DF2": 1.45}, "binding per atom, against free atoms": {"r²SCAN+rVV10": 2.16, "PBEsol": 2.12, "rev-vdW-DF2": 1.92}}, "agreement_on_the_sign": {"heaped less flat, for the whole cluster (positive if flat is lower)": "all 3 methods agree", "binding per atom, against lone adatoms": "all 3 methods agree"}, "structures_in_r²SCAN+rVV10": {"surface_cell_ang": [[11.87, 0.0], [0.0, 11.87]], "flat": {"shape": "planar", "raised_atoms": 0, "distances_between_neighbours_ang": [2.58, 2.58], "each_atom's_nearest_in_the_slab_ang": ["Mg 3.72", "O 2.34, Mg 2.61", "O 2.34, Mg 2.61"], "heights_over_the_clean_slab's_highest_atom_but_H_ang": [3.37, 2.2, 2.2], "largest_move_of_a_slab_atom_but_H_ang": 0.11, "bader_charge_e": -0.5, "atoms'_Hirshfeld_moments_muB": [0.2, 0.3, 0.3], "moment_of_the_cell_muB": 1.0, "highest_filled_and_lowest_empty_level_on_the_mesh_from_the_vacuum_eV": [-5.22, -4.6], "binding_within_the_cluster_lifted_off_and_frozen_eV": 3.92, "binding_of_that_frozen_cluster_to_the_slab_eV": 2.28, "distance_to_its_periodic_image_ang": 8.1, "atoms_from_its_middle_ang": ["Au 0.00 0.00 0.78", "Au -2.03 -1.09 -0.39", "Au 2.02 1.10 -0.39"], "nearest_slab_atoms_ang": ["O 2.99 1.50 -2.49", "O -2.99 -1.50 -2.49", "Mg 1.43 -0.07 -2.65", "Mg -1.44 0.07 -2.65", "Mg -1.45 -2.99 -2.61", "Mg 1.45 2.99 -2.61", "O -0.01 1.51 -2.68", "O 0.00 -1.50 -2.68"]}, "heaped": {"shape": "planar", "raised_atoms": 1, "distances_between_neighbours_ang": [2.55, 2.55, 3.31], "each_atom's_nearest_in_the_slab_ang": ["O 2.23", "O 2.23", "Mg 4.16"], "heights_over_the_clean_slab's_highest_atom_but_H_ang": [2.18, 2.18, 4.12], "largest_move_of_a_slab_atom_but_H_ang": 0.05, "bader_charge_e": -0.49, "atoms'_Hirshfeld_moments_muB": [0.2, 0.2, 0.3], "moment_of_the_cell_muB": 1.0, "highest_filled_and_lowest_empty_level_on_the_mesh_from_the_vacuum_eV": [-4.23, -3.61], "binding_within_the_cluster_lifted_off_and_frozen_eV": 3.86, "binding_of_that_frozen_cluster_to_the_slab_eV": 2.61, "distance_to_its_periodic_image_ang": 9.8, "atoms_from_its_middle_ang": ["Au -1.17 1.17 -0.64", "Au 1.17 -1.17 -0.65", "Au 0.00 0.00 1.29"], "nearest_slab_atoms_ang": ["O 1.52 -1.51 -2.82", "O -1.51 1.52 -2.82", "Mg 0.00 0.01 -2.87", "Mg -0.03 -2.99 -2.84", "Mg -3.00 -0.02 -2.84", "Mg 3.00 0.04 -2.84", "Mg 0.03 3.01 -2.84", "Mg 3.00 -2.99 -2.84", "Mg -3.00 3.01 -2.84"]}}, "lone_adatom": {"binding_against_the_free_atom_eV": {"r²SCAN+rVV10": 1.34, "PBEsol": 1.18, "rev-vdW-DF2": 1.08}, "in_r²SCAN+rVV10": {"each_atom's_nearest_in_the_slab_ang": ["O 2.20"], "heights_over_the_clean_slab's_highest_atom_but_H_ang": [2.18], "largest_move_of_a_slab_atom_but_H_ang": 0.05, "bader_charge_e": -0.31, "atoms'_Hirshfeld_moments_muB": [0.7], "moment_of_the_cell_muB": 1.0, "highest_filled_and_lowest_empty_level_on_the_mesh_from_the_vacuum_eV": [-5.02, -3.44]}}, "free_atom's_unpaired_electrons": {"r²SCAN+rVV10": 1.0, "PBEsol": 1.0, "rev-vdW-DF2": 1.0, "HSE06+D3(BJ)": 1.0}, "bulk_metal_cohesive_energy_eV": {"r²SCAN+rVV10": 3.82, "PBEsol": 3.73, "rev-vdW-DF2": 3.37}, "clean_slab_in_r²SCAN+rVV10": {"band_edges_from_the_vacuum_on_a_2x2_mesh_through_Gamma_eV": [-5.46, -1.36]}, "other_runs": "Those of the lone adatom, the clean slab and the other references are in this pair's record of two atoms, and each smaller cluster's in its own.", "notes_on_the_results": {"doubts": ["The program questioned the state or energy of the flat cluster in r²SCAN+rVV10 (unconfirmed_state)."]}, "run_times": ["relaxations with a learned potential, and not DFT, 3 runs (99 atoms): 1 to 14 s each on one shared H100.", "search for a cluster's structures on the learned potential PET-MAD-S v1.6.0 (99 atoms): 530 s on 8 vCPUs (AMD EPYC).", "search for a cluster's structures on the learned potential PET-OMat-S v1.0.0 (99 atoms): 451 s on 8 vCPUs (AMD EPYC).", "r²SCAN+rVV10 points of a first look at a cluster, in the DFT code, 6 runs (99 atoms): 100 to 499 s each on 8 vCPUs (AMD EPYC, Intel Xeon).", "r²SCAN+rVV10 points of a first look at a cluster (first steps chosen on PET-MAD-S v1.6.0, corrected to them), in the DFT code, 6 runs (99 atoms): 114 to 393 s each on 8 vCPUs (AMD EPYC, AMD EPYC 9755, Intel Xeon).", "r²SCAN+rVV10 points of a first look at a cluster (first steps chosen on PET-OMat-S v1.0.0, corrected to them), in the DFT code, 3 runs (99 atoms): 149 to 377 s each on 8 vCPUs (AMD EPYC, Intel Xeon).", "r²SCAN+rVV10 points that relax a cluster (first steps chosen on PET-OMat-S v1.0.0, corrected to them), in the DFT code (99 atoms): 184 s on 8 vCPUs (Intel Xeon).", "r²SCAN+rVV10 points that relax a cluster (first steps chosen on PET-MAD-S v1.6.0, corrected to them), in the DFT code, 4 runs (99 atoms): 79 to 1,541 s each on 8 vCPUs (AMD EPYC, Intel Xeon).", "r²SCAN+rVV10 points that relax a cluster, with the search for lower states, in the DFT code, 2 runs (99 atoms): 348 to 631 s each on 16 vCPUs (AMD EPYC).", "r²SCAN+rVV10 points that relax a cluster, with the search for lower states (first steps chosen on PET-OMat-S v1.0.0, corrected to them), in the DFT code (99 atoms): 1,037 s on 16 vCPUs (Intel Xeon).", "r²SCAN+rVV10 points that relax a cluster, with the search for lower states (first steps chosen on PET-MAD-S v1.6.0, corrected to them), in the DFT code (99 atoms): 791 s on 16 vCPUs (Intel Xeon).", "PBEsol points that relax a cluster, with the search for lower states (first steps chosen on PET-OMat-S v1.0.0, corrected to them), in the DFT code (99 atoms): 319 s on 16 vCPUs (AMD EPYC).", "rev-vdW-DF2 points that relax a cluster, with the search for lower states (first steps chosen on PET-OMat-S v1.0.0, corrected to them), in the DFT code (99 atoms): 248 s on 16 vCPUs (AMD EPYC).", "r²SCAN+rVV10 single points of a cluster lifted off its slab, with the search for lower states, in the DFT code, 2 runs (3 atoms): 130 to 144 s each on 8 vCPUs (AMD EPYC 9755).", "PBEsol points that relax a cluster, with the search for lower states (first steps chosen on PET-MAD-S v1.6.0, corrected to them), in the DFT code (99 atoms): 230 s on 16 vCPUs (AMD EPYC).", "rev-vdW-DF2 points that relax a cluster, with the search for lower states (first steps chosen on PET-MAD-S v1.6.0, corrected to them), in the DFT code (99 atoms): 361 s on 16 vCPUs (Intel Xeon 6975P-C)."]}